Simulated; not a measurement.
{"material": "I4/m Ti₅Se₄(100) on P2₁3 RuSi(110)", "family": "metals on semiconductors and insulators", "design": {"substrate": "RuSi", "film": "Ti5Se4", "fit": 1}, "method": "One abrupt interface between two stoichiometric slabs in vacuum, at 0 K, with the film strained to the substrate. Indices are on the axes of each space group's standard setting. Each crystal was relaxed beforehand in r²SCAN+rVV10 in VASP. The learned potential PET-MAD ranked its faces and endings, and with D3 chose the arrangement, and but for magnetic metals and some other magnets set the film's thinning and inner displacements and each slab's far face, which DFT holds as they are. r²SCAN+rVV10 in our DFT code (PAW, 480 eV, dipole correction) relaxed up to 6 Å on each side of the interface, and the same atoms of each slab alone, for up to three pairs of endings. The values are those of the pair with the highest work of separation less the cost of its two cuts, which is the potential's less what the bare slabs gain in DFT. Band edges are those of the unstrained bulk crystals in HSE06, plus any spin–orbit shift from r²SCAN in VASP, lined up by the atoms' potentials in each slab's middle, and followed to the interface along any field there.", "check_against_measurements": {"summary": "The barriers were compared with published measurements on 249 pairs, whatever face was measured and with a pair's two barriers related by its measured gap, and were 0.45 eV off for electrons and 0.53 for holes (root mean square), with the largest misses on wide gaps. Their differences between two substrates under one metal beat predicting none, though for electrons only narrowly without the gaps of over 5 eV, but those between two metals on one substrate didn't: they were 0.44 eV off against 0.38, though 70% of those measured at 0.2 eV or more had the right sign. The works were compared with those of 62 pairs, mostly from liquid drops on ceramics or glass and then raised by 28% (the median by which the solid metals' calculated surface energies exceed their liquids' measured surface tensions), and were 0.76 J/m² too high on average, most of all on nitrides, SiC and diamond, and their differences were worse than predicting none (1.04 against 0.54 J/m²). The dipole is unchecked. Where two metals' barriers were calculated to differ by 0.65 eV or more, the measured difference was typically a third of that, so a ranking of metals is the calculation's, and may not hold in real contacts. The 25 electron barriers that were calculated at 0.6 eV or less, with 1.5 eV or more for holes, were 0.5 eV too low on average. About a fifth of the library was added after this comparison: most of its magnets, ordered alloys and semimetals, every crystal of over 24 atoms, and those with Pr, Nd or a noble gas. Eleven electron barriers with those metals, seven of them Cr's, were then 0.77 eV off, or 0.43 without Cr on BN, which was 2.2 eV too low. Three more were stopped unfinished.", "properties": {"electron barrier": {"bar": "missed, with an error in a change of substrate of 0.63 eV, against a bar of 0.40 and 1.31 for predicting no change", "least_change_taken_as_resolved": "0.65 eV"}, "hole barrier": {"bar": "missed, with an error in a change of substrate of 0.80 eV, against a bar of 0.40 and 1.71 for predicting no change", "least_change_taken_as_resolved": "0.8 eV"}}, "failed": {"a barrier's change between two metals on one substrate": "an error of 0.44 eV, against a bar of 0.40 and 0.38 for predicting no change", "work of separation": "an error in a change of 1.04 J/m², against a bar of 0.45 and 0.54 for predicting no change"}}, "known_limit": "Against measurements of liquid metals on crystals with a gap, this method's works of separation did worse than predicting no change. They are those of ideal, clean faces, and can be many times the measured ones, above all on diamond, SiC and nitrides.", "warnings": ["Nothing tests how far the two crystals would react in time, or whether this interface could be grown. Other faces, endings or oxygen contents can give very different values."], "caution": "Some of these results are doubtful; see the notes after them.", "substrate": {"formula": "RuSi", "space_group": "P2_13", "lattice_lengths_A": [4.701, 4.701, 4.701], "face": "(110)", "cells_in_the_ending": 1, "outer_planes_before_relaxing": "Si, RuSi at 0.6 Å, Ru₂ at 1.4 Å, RuSi at 2.2 Å", "on_the_relaxed_bare_face": "each element's outermost atom lies at a depth of 0.0 Å for Si and 0.5 Å for Ru", "hse06_gap_eV": 0.7, "r2scan_rvv10_gap_without_spin_orbit_coupling_eV": 0.3, "spin_orbit_coupling_included": true, "bare_ionisation_energy_eV": 5.49, "bare_electron_affinity_eV": 4.8}, "film": {"formula": "Ti5Se4", "space_group": "I4/m", "lattice_lengths_A": [9.658, 9.658, 3.485], "face": "(100)", "cells_in_the_ending": 1, "outer_planes_before_relaxing": "Se, Ti at 0.8 Å, Ti at 1.4 Å, Se at 2.1 Å", "on_the_relaxed_bare_face": "each element's outermost atom lies at a depth of 0.0 Å for Se and 0.8 Å for Ti", "note": "The lattice lengths are the unstrained crystal's, and the bare levels the strained film's.", "bare_work_function_eV": 3.38}, "fit": "2 cells of Ti₅Se₄(100) on 2 of RuSi(110), with [001] along [1-10], in 62.5 Å² and 166 atoms; the film is strained by −2.6% and −4.6% in the plane and +3.1% along its normal", "values": {"electron_barrier_eV": 0.43, "hole_barrier_eV": 0.27, "work_of_separation_J_per_m2": 1.5, "shortest_distance_across_A": 2.39, "interface_dipole_eV": -1.84}, "standard_errors": {"electron_barrier_eV": 0.2, "hole_barrier_eV": 0.2, "interface_dipole_eV": 0.2}, "definitions": {"electron_barrier_eV": "The substrate's conduction edge less the Fermi level.", "hole_barrier_eV": "The Fermi level less the substrate's valence edge.", "work_of_separation_J_per_m2": "The energy to part the interface into two relaxed slabs, with the film still strained.", "shortest_distance_across_A": "The shortest distance between an atom of the substrate and one of the film.", "interface_dipole_eV": "How far joining raises the film's levels against the substrate's, from where a common vacuum level puts them.", "standard_errors": "Rough allowances for tied endings, a field in a slab, charge in r²SCAN's bands or a semimetal's gap on the k-mesh. They aren't statistical, and leave out the method's own error."}, "search": ["the learned potential PET-MAD, with D3's dispersion, relaxed 32 placings, and has a work of separation of 1.61 J/m² for this one", "RuSi ends, before relaxing and in one cell of its face, in Si, RuSi at 0.6 Å, Ru₂ at 1.4 Å, RuSi at 2.2 Å", "Ti₅Se₄ ends, before relaxing and in one cell of its face, in Se, Ti at 0.8 Å, Ti at 1.4 Å, Se at 2.1 Å"], "other_endings": [], "bonding": "shortest distance across 2.39 Å (Se–Ru, the film's atom first); contacts within 1.17 times their covalent radii and 0.7 Å of both atoms' shortest: Se–Ru 4.8 per nm² at 2.39–2.75 Å, Ti–Si 12.8 per nm² at 2.40–2.88 Å, Se–Si 3.2 per nm² at 2.67–2.69 Å, Ti–Ru 4.8 per nm² at 2.81–3.24 Å", "structure": {"cell_A": [[0.0, 6.648, 0.0], [-9.402, 0.0, 0.0], [0.0, 0.0, 51.84]], "symbols": "Si Ru Si Ru Ru Ru Si Si Si Ru Si Ru Ru Ru Si Si Si Ru Si Ru Ru Ru Si Si Si Ru Si Ru Ru Ru Si Si Si Ru Si Ru Ru Ru Si Si Si Ru Si Ru Ru Ru Si Si Si Ru Si Ru Ru Ru Si Si Si Ru Si Ru Ru Ru Si Si Si Ru Si Ru Ru Ru Si Si Si Ru Si Ru Ru Ru Si Si Si Ru Si Ru Ru Ru Si Si Si Ru Si Ru Ru Ru Si Si Si Ru Si Ru Ru Ru Si Si Si Ru Si Ru Ru Ru Si Si Se Ti Ti Se Ti Se Ti Ti Se Se Ti Ti Se Ti Se Ti Ti Se Se Ti Ti Se Ti Se Ti Ti Se Se Ti Ti Se Ti Se Ti Ti Se Se Ti Ti Se Ti Se Ti Ti Se Se Ti Ti Se Ti Se Ti Ti Se", "substrate_atoms": 112, "positions_from_the_learned_potential_A": [[-1.86, 3.23, 6.62], [-4.18, 2.63, 7.15], [-2.81, 0.64, 7.3], [-0.48, 0.1, 7.89], [-2.8, 5.0, 8.02], [-1.78, 2.42, 8.83], [-0.39, 4.45, 8.56], [-4.26, 1.73, 9.36], [-1.91, 6.61, 9.81], [-4.16, 5.86, 10.41], [-2.75, 3.95, 10.4], [-0.56, 3.34, 11.22], [-2.9, 1.66, 11.29], [-1.79, 5.78, 12.06], [-0.41, 1.08, 12.06], [-4.29, 4.99, 12.65], [-1.94, 3.32, 13.14], [-4.14, 2.53, 13.73], [-2.76, 0.58, 13.73], [-0.56, 0.0, 14.53], [-2.92, 4.99, 14.59], [-1.79, 2.46, 15.39], [-0.41, 4.4, 15.39], [-4.29, 1.66, 15.97], [-1.94, 0.0, 16.47], [-4.14, 5.85, 17.05], [-2.76, 3.91, 17.05], [-0.56, 3.32, 17.85], [-2.92, 1.66, 17.91], [-1.79, 5.78, 18.71], [-0.41, 1.08, 18.71], [-4.29, 4.99, 19.3], [-1.94, 3.32, 19.79], [-4.14, 2.53, 20.38], [-2.76, 0.58, 20.38], [-0.56, 0.0, 21.17], [-2.92, 4.99, 21.24], [-1.79, 2.46, 22.04], [-0.41, 4.4, 22.04], [-4.29, 1.66, 22.62], [-1.94, 0.0, 23.12], [-4.14, 5.85, 23.7], [-2.76, 3.91, 23.7], [-0.54, 3.33, 24.48], [-2.9, 1.66, 24.55], [-1.79, 5.78, 25.36], [-0.41, 1.06, 25.36], [-4.3, 4.99, 25.94], [-1.91, 3.34, 26.38], [-4.1, 2.54, 26.94], [-2.71, 0.57, 27.05], [-0.48, 6.6, 27.86], [-2.86, 4.95, 27.86], [-1.76, 2.53, 28.68], [-0.08, 4.33, 28.83], [-4.53, 1.57, 28.97], [-6.56, 3.23, 6.62], [-8.88, 2.63, 7.15], [-7.51, 0.64, 7.3], [-5.18, 0.1, 7.89], [-7.5, 5.0, 8.02], [-6.48, 2.42, 8.83], [-5.09, 4.45, 8.56], [-8.96, 1.73, 9.36], [-6.61, 6.61, 9.81], [-8.86, 5.86, 10.41], [-7.45, 3.95, 10.4], [-5.26, 3.34, 11.22], [-7.6, 1.66, 11.29], [-6.49, 5.78, 12.06], [-5.11, 1.08, 12.06], [-8.99, 4.99, 12.65], [-6.64, 3.32, 13.14], [-8.84, 2.53, 13.73], [-7.46, 0.58, 13.73], [-5.27, 0.0, 14.53], [-7.62, 4.99, 14.59], [-6.49, 2.46, 15.39], [-5.11, 4.4, 15.39], [-8.99, 1.66, 15.97], [-6.64, 0.0, 16.47], [-8.84, 5.85, 17.05], [-7.46, 3.91, 17.05], [-5.27, 3.32, 17.85], [-7.62, 1.66, 17.91], [-6.49, 5.78, 18.71], [-5.11, 1.08, 18.71], [-8.99, 4.99, 19.3], [-6.64, 3.32, 19.79], [-8.84, 2.53, 20.38], [-7.46, 0.58, 20.38], [-5.27, 0.0, 21.17], [-7.62, 4.99, 21.24], [-6.49, 2.46, 22.04], [-5.11, 4.4, 22.04], [-8.99, 1.66, 22.62], [-6.64, 0.0, 23.12], [-8.84, 5.85, 23.7], [-7.46, 3.91, 23.7], [-5.26, 3.31, 24.48], [-7.62, 1.66, 24.57], [-6.52, 5.78, 25.33], [-5.09, 1.03, 25.33], [-8.99, 5.02, 25.99], [-6.65, 3.25, 26.4], [-8.88, 2.53, 27.0], [-7.48, 0.56, 27.14], [-5.21, 6.53, 27.69], [-7.5, 4.91, 27.83], [-6.64, 2.4, 28.62], [-5.19, 4.32, 28.6], [-8.85, 1.57, 29.27], [-3.29, 4.49, 45.22], [-1.6, 6.15, 44.29], [-4.48, 2.82, 43.68], [-0.06, 4.49, 43.12], [-2.74, 4.49, 42.52], [-5.43, 4.49, 42.0], [-0.84, 6.15, 41.29], [-4.01, 2.83, 40.62], [-7.97, 6.15, 40.23], [-2.2, 4.49, 39.89], [-6.17, 4.49, 39.51], [-9.3, 4.49, 38.84], [-4.78, 6.15, 38.14], [-7.43, 6.15, 37.59], [-0.68, 6.15, 37.04], [-5.56, 4.49, 36.34], [-8.71, 4.48, 35.64], [-3.23, 4.49, 35.31], [-6.91, 6.15, 34.96], [-1.43, 6.15, 34.49], [-4.61, 2.83, 33.95], [-0.03, 4.49, 33.06], [-2.76, 4.51, 32.7], [-5.49, 4.52, 32.22], [-0.4, 6.08, 30.99], [-4.08, 2.89, 30.9], [-2.33, 4.57, 30.22], [-3.29, 1.16, 45.22], [-1.6, 2.82, 44.29], [-4.48, 6.15, 43.68], [-0.06, 1.16, 43.12], [-2.74, 1.16, 42.52], [-5.43, 1.16, 42.0], [-0.84, 2.82, 41.29], [-4.01, 6.15, 40.62], [-7.97, 2.83, 40.23], [-2.2, 1.16, 39.89], [-6.17, 1.17, 39.51], [-9.3, 1.17, 38.84], [-4.78, 2.83, 38.14], [-7.43, 2.83, 37.59], [-0.68, 2.82, 37.04], [-5.56, 1.17, 36.34], [-8.7, 1.16, 35.65], [-3.23, 1.18, 35.34], [-6.91, 2.83, 34.96], [-1.41, 2.84, 34.5], [-4.6, 6.17, 33.96], [-0.03, 1.14, 33.1], [-2.75, 1.17, 32.77], [-5.44, 1.16, 32.18], [-0.73, 2.8, 31.25], [-4.4, 6.09, 30.51], [-2.31, 0.92, 30.36]], "relaxed_positions_A": [[-1.86, 3.23, 6.62], [-4.18, 2.63, 7.15], [-2.81, 0.64, 7.3], [-0.48, 0.1, 7.89], [-2.8, 5.0, 8.02], [-1.78, 2.42, 8.83], [-0.39, 4.45, 8.56], [-4.26, 1.73, 9.36], [-1.91, 6.61, 9.81], [-4.16, 5.86, 10.41], [-2.75, 3.95, 10.4], [-0.56, 3.34, 11.22], [-2.9, 1.66, 11.29], [-1.79, 5.78, 12.06], [-0.41, 1.08, 12.06], [-4.29, 4.99, 12.65], [-1.94, 3.32, 13.14], [-4.14, 2.53, 13.73], [-2.76, 0.58, 13.73], [-0.56, 0.0, 14.53], [-2.92, 4.99, 14.59], [-1.79, 2.46, 15.39], [-0.41, 4.4, 15.39], [-4.29, 1.66, 15.97], [-1.94, 0.0, 16.47], [-4.14, 5.85, 17.05], [-2.76, 3.91, 17.05], [-0.56, 3.32, 17.85], [-2.92, 1.66, 17.91], [-1.79, 5.78, 18.71], [-0.41, 1.08, 18.71], [-4.29, 4.99, 19.3], [-1.94, 3.32, 19.79], [-4.14, 2.53, 20.38], [-2.76, 0.58, 20.38], [-0.56, 0.0, 21.17], [-2.92, 4.99, 21.24], [-1.79, 2.46, 22.04], [-0.41, 4.4, 22.04], [-4.29, 1.66, 22.62], [-1.94, 0.0, 23.12], [-4.14, 5.85, 23.7], [-2.76, 3.91, 23.7], [-0.55, 3.33, 24.48], [-2.9, 1.65, 24.55], [-1.79, 5.77, 25.36], [-0.4, 1.04, 25.36], [-4.3, 4.99, 25.96], [-1.91, 3.31, 26.4], [-4.1, 2.5, 26.96], [-2.73, 0.53, 27.08], [-0.48, 6.57, 27.85], [-2.86, 4.93, 27.86], [-1.73, 2.49, 28.67], [-0.08, 4.3, 28.85], [-4.51, 1.55, 29.01], [-6.56, 3.23, 6.62], [-8.88, 2.63, 7.15], [-7.51, 0.64, 7.3], [-5.18, 0.1, 7.89], [-7.5, 5.0, 8.02], [-6.48, 2.42, 8.83], [-5.09, 4.45, 8.56], [-8.96, 1.73, 9.36], [-6.61, 6.61, 9.81], [-8.86, 5.86, 10.41], [-7.45, 3.95, 10.4], [-5.26, 3.34, 11.22], [-7.6, 1.66, 11.29], [-6.49, 5.78, 12.06], [-5.11, 1.08, 12.06], [-8.99, 4.99, 12.65], [-6.64, 3.32, 13.14], [-8.84, 2.53, 13.73], [-7.46, 0.58, 13.73], [-5.27, 0.0, 14.53], [-7.62, 4.99, 14.59], [-6.49, 2.46, 15.39], [-5.11, 4.4, 15.39], [-8.99, 1.66, 15.97], [-6.64, 0.0, 16.47], [-8.84, 5.85, 17.05], [-7.46, 3.91, 17.05], [-5.27, 3.32, 17.85], [-7.62, 1.66, 17.91], [-6.49, 5.78, 18.71], [-5.11, 1.08, 18.71], [-8.99, 4.99, 19.3], [-6.64, 3.32, 19.79], [-8.84, 2.53, 20.38], [-7.46, 0.58, 20.38], [-5.27, 0.0, 21.17], [-7.62, 4.99, 21.24], [-6.49, 2.46, 22.04], [-5.11, 4.4, 22.04], [-8.99, 1.66, 22.62], [-6.64, 0.0, 23.12], [-8.84, 5.85, 23.7], [-7.46, 3.91, 23.7], [-5.26, 3.31, 24.49], [-7.61, 1.65, 24.55], [-6.51, 5.78, 25.33], [-5.09, 1.03, 25.34], [-8.99, 5.01, 25.98], [-6.65, 3.25, 26.4], [-8.86, 2.49, 26.99], [-7.47, 0.54, 27.12], [-5.22, 6.53, 27.73], [-7.51, 4.9, 27.83], [-6.59, 2.43, 28.62], [-5.2, 4.37, 28.72], [-8.85, 1.55, 29.26], [-3.3, 4.54, 45.32], [-1.61, 6.2, 44.39], [-4.5, 2.88, 43.78], [-0.08, 4.54, 43.22], [-2.75, 4.54, 42.62], [-5.45, 4.54, 42.1], [-0.86, 6.2, 41.39], [-4.03, 2.88, 40.72], [-7.98, 6.21, 40.33], [-2.21, 4.54, 39.99], [-6.18, 4.54, 39.61], [-9.32, 4.54, 38.94], [-4.79, 6.21, 38.24], [-7.44, 6.2, 37.69], [-0.69, 6.2, 37.14], [-5.57, 4.54, 36.44], [-8.73, 4.54, 35.74], [-3.24, 4.54, 35.37], [-6.92, 6.21, 35.06], [-1.44, 6.19, 34.54], [-4.64, 2.88, 34.02], [-0.04, 4.54, 33.12], [-2.75, 4.58, 32.73], [-5.51, 4.57, 32.3], [-0.38, 6.14, 31.06], [-4.08, 2.98, 30.89], [-2.32, 4.66, 30.26], [-3.3, 1.22, 45.32], [-1.61, 2.88, 44.39], [-4.5, 6.2, 43.78], [-0.08, 1.22, 43.22], [-2.75, 1.22, 42.62], [-5.45, 1.22, 42.1], [-0.86, 2.88, 41.39], [-4.03, 6.2, 40.72], [-7.98, 2.88, 40.33], [-2.21, 1.22, 39.99], [-6.18, 1.22, 39.61], [-9.32, 1.22, 38.94], [-4.79, 2.88, 38.24], [-7.44, 2.88, 37.69], [-0.69, 2.88, 37.14], [-5.57, 1.22, 36.44], [-8.73, 1.21, 35.74], [-3.24, 1.22, 35.41], [-6.92, 2.88, 35.06], [-1.42, 2.88, 34.56], [-4.62, 6.23, 34.02], [-0.02, 1.2, 33.16], [-2.74, 1.21, 32.82], [-5.44, 1.23, 32.24], [-0.72, 2.87, 31.27], [-4.41, 6.15, 30.61], [-2.3, 0.96, 30.42]], "largest_force_eV_per_A": 0.079}, "notes_on_the_results": {"warnings": ["Alone, the slab of RuSi has states deep in its gap, as a face that isn't fully reconstructed does. Its bare levels, the dipole and the work may therefore be far from a real surface's, and so may the line-up where the crystals hardly bond.", "The Fermi level has reached r²SCAN's own valence band, whose carriers hold it back, so the barriers are less sure. The edges are read just behind the relaxed atoms."]}, "run_times": ["structure search with the learned potential PET-MAD and D3 (166 atoms): 190 s on 16 vCPUs (Intel Xeon).", "r²SCAN+rVV10 potentials and edges of a bulk crystal in our DFT code (8 atoms): 6 s on 16 vCPUs (AMD EPYC).", "HSE06 band edges of a bulk crystal in our DFT code (8 atoms): 9 s on 16 vCPUs (AMD EPYC).", "r²SCAN+rVV10 relaxation of a slab in our DFT code, 3 runs (54 to 166 atoms): 116 to 745 s each on 16 vCPUs (AMD EPYC, Intel Xeon).", "r²SCAN+rVV10 single point of a slab in our DFT code (166 atoms): 201 s on 60 vCPUs (Intel Xeon).", "r²SCAN+rVV10 single point of a slab in our DFT code, 2 runs (54 to 112 atoms): 106 to 130 s each on 16 vCPUs (AMD EPYC, Intel Xeon)."]}